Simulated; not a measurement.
{"formula": "LaMnNi4", "space_group": "Cmmm", "property": "plasma frequency and Fermi velocity", "method": {"name": "r²SCAN", "program": "The DFT code and BoltzTraP2 26.3.1", "known_error": "In our tests on 28 metals, its plasma frequencies missed the measured ones by 13% in the median and were mostly too high, most of all in the magnets Fe and FeSn, at 1.7 and 2.6 times the measured."}, "notes": ["BoltzTraP2 interpolated the bands from 381 irreducible k-points. The sums over the Fermi surface are at 300 K, without spin–orbit coupling. The plasma frequency is Drude's, unscreened. All electrons are taken to have one mean free path λ, which isn't calculated. Correlations that make electrons heavier are left out.", "These are the figures of the magnetic order that is given, and can change much with that order.", "The remaining notes are on the crystal's structure and ground state.", "r²SCAN can give a metal moments that are too large, or that the real one lacks, and can choose the wrong order."], "values": {"plasma_frequency_eV": 3.83, "rms_fermi_velocity_1e5_m_per_s": 3.6, "resistivity_times_mean_free_path_1e-16_ohm_m2": 13.7, "lowest_plasma_frequency_eV": 3.54, "highest_plasma_frequency_eV": 4.3, "resistivity_times_mean_free_path_along_best_axis_1e-16_ohm_m2": 11.2, "resistivity_times_mean_free_path_along_worst_axis_1e-16_ohm_m2": 15.7, "spin_polarisation_of_current_percent": 16}, "structure": {"cell": {"a": 5.062, "b": 8.678, "c": 4.034}, "sites": [["La", "2a", 0, 0, 0], ["Mn", "2c", 0.5, 0, 0.5], ["Ni", "4f", 0.25, 0.25, 0.5], ["Ni", "4i", 0, 0.3231, 0]], "relaxed_in": "r²SCAN", "starting_structure": "a guess, made by putting other elements into another crystal's structure, and relaxing or resizing it with learned potentials"}, "ground_state": {"method": "r²SCAN", "program": "dft", "energy_above_hull_meV_per_atom": 19, "magnetic_order": "ferromagnetic"}, "notes_on_the_results": {"notes": ["The plasma frequency is 4.30 eV along c, 3.60 along b and 3.54 along a, with a root mean square of 3.83.", "The resistivity times λ is 11.2 × 10⁻¹⁶ Ω m² along c, 15.2 along b and 15.7 along a, with a harmonic mean of 13.7.", "The mean plasma frequency is 2.92 eV for the majority spin and 2.48 eV for the minority spin, which add in squares. In these sums the two spins have 0.17 and 0.47 states per eV and atom, with root-mean-square velocities of 5.33 and 2.71 × 10⁵ m/s. With one relaxation time, the current's spin polarisation is 16%, in favour of the majority spin."]}, "run_times": {"this_property": ["r²SCAN single point with band energies, 3 runs (6 atoms, 960 k-points, spin-polarised): from 11 s (bands at 150 k-points) to 24 s (bands at 320 k-points) on 16 vCPUs (AMD EPYC), summing to 53 s.", "BoltzTraP2, band interpolation and Boltzmann transport, 2 runs (6 atoms, 12 bands): 11 s (381 irreducible k-points) and 12 s (150 irreducible k-points) on 4 vCPUs (AMD EPYC).", "Together these used 16 vCPU-minutes."]}}